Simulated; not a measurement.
{"material": "Cm AlGa₃N₄(010) [wurtzite (11-20)] on Cmc2₁ Bi₂SiO₅(100)", "family": "junctions of semiconductors and insulators", "design": {"substrate": "Bi2SiO5", "film": "AlGa3N4", "fit": 1}, "method": "One abrupt interface between two stoichiometric slabs in vacuum, at 0 K, with the film strained to the substrate. Indices are on the axes of each space group's standard setting. Each crystal was relaxed beforehand in r²SCAN+rVV10 in VASP. The learned potential PET-MAD ranked its faces and endings, and with D3 chose the arrangement, and but for magnetic metals and some other magnets set the film's thinning and inner displacements and each slab's far face, which DFT holds as they are. r²SCAN+rVV10 in our DFT code (PAW, 480 eV, dipole correction) relaxed up to 6 Å on each side of the interface, and the same atoms of each slab alone, for up to three pairs of endings. The values are those of the pair with the highest work of separation less the cost of its two cuts, which is the potential's less what the bare slabs gain in DFT. Band edges are those of the unstrained bulk crystals in HSE06, plus any spin–orbit shift, lined up by the atoms' potentials in each slab's middle, and followed to the interface along any field there. The spin–orbit shifts of Bi₂SiO₅ are HSE06's own, on that build. They're how far the whole zone's edges move, against the mean potential, when the coupling is turned on. The spin–orbit shifts of AlGa₃N₄ are from r²SCAN in VASP.", "check_against_measurements": {"summary": "The valence offsets were compared with published measurements on 103 pairs, whatever face was measured, and the conduction offsets on 40, many of them derived from measured gaps. They were 0.91 and 0.93 eV off (root mean square). Half of the valence offsets were within 0.38 eV, but 19 missed by over 1 eV, and the worst by 3.9 eV. Sorted afterwards, those with a face that is said to be made neutral by a partly filled plane, or with a warning of a field, did no better than predicting no change, and those with a gap of over 6 eV were about 1.2 eV off. The work and the dipole are unchecked. About a fifth of the library was added after this comparison: most of its magnets, ordered alloys and semimetals, every crystal of over 24 atoms, and those with Pr, Nd or a noble gas.", "properties": {"valence offset": {"bar": "missed, with a mean error in a change of 0.92 eV, against a bar of 0.35 and 1.76 for predicting no change", "least_change_taken_as_resolved": "0.95 eV"}, "conduction offset": {"bar": "missed, with a mean error in a change of 0.70 eV, against a bar of 0.35 and 1.42 for predicting no change", "least_change_taken_as_resolved": "0.95 eV"}}}, "known_limit": "Our DFT code often warns that a k-mesh, which is shifted off Γ, lacks the crystal's symmetry. For 107 bulk crystals with that warning, the HSE06 gaps were within 0.1 eV of VASP's. Its effect on the slabs is untested.", "warnings": ["AlGa₃N₄ is a small ordered cell, which stands for a crystal whose mixed atoms are usually disordered. Its gap and band edges may differ from a random one's by a few tenths of an eV.", "Nothing tests how far the two crystals would react in time, or whether this interface could be grown. Other faces, endings or oxygen contents can give very different values."], "caution": "Some of these results are doubtful; see the notes after them.", "substrate": {"formula": "Bi2SiO5", "space_group": "Cmc2_1", "lattice_lengths_A": [15.134, 5.467, 5.31], "face": "(100)", "cells_in_the_ending": 1, "outer_planes_before_relaxing": "O₂, Bi₂ at 1.3 Å, O₂ at 2.4 Å (the cut goes through a plane of O₄, and leaves it partly filled, with O₂)", "on_the_relaxed_bare_face": "each element's outermost atom lies at a depth of 0.0 Å for O, 1.0 Å for Bi and 3.5 Å for Si", "hse06_gap_eV": 3.65, "r2scan_rvv10_gap_without_spin_orbit_coupling_eV": 3.26, "spin_orbit_coupling_included": true, "bare_ionisation_energy_eV": null, "bare_electron_affinity_eV": null}, "film": {"formula": "AlGa3N4", "space_group": "Cm", "lattice_lengths_A": [11.642, 3.161, 5.475], "face": "(010)", "cells_in_the_ending": 1, "outer_planes_before_relaxing": "AlGa₃N₄, AlGa₃N₄ at 1.6 Å", "on_the_relaxed_bare_face": "each element's outermost atom lies at a depth of 0.0 Å for N, 0.2 Å for Ga and 0.3 Å for Al", "note": "The lattice lengths are the unstrained crystal's, and the bare levels the strained film's.", "hse06_gap_eV": 3.73, "r2scan_rvv10_gap_without_spin_orbit_coupling_eV": 2.87, "spin_orbit_coupling_included": true, "bare_ionisation_energy_eV": 6.74, "bare_electron_affinity_eV": 3.0}, "fit": "1 cell of AlGa₃N₄(010) on 2 of Bi₂SiO₅(100), with [001] along [010], in 58.1 Å² and 192 atoms; the film is strained by +3.4% and −0.1% in the plane and −0.7% along its normal", "values": {"valence_offset_eV": 0.71, "conduction_offset_eV": 0.8, "work_of_separation_J_per_m2": null, "shortest_distance_across_A": 1.79, "interface_dipole_eV": null, "alignment": "staggered (type II), with the lower conduction edge in Bi₂SiO₅ and the higher valence edge in AlGa₃N₄"}, "standard_errors": {}, "definitions": {"valence_offset_eV": "The film's valence edge less the substrate's.", "conduction_offset_eV": "The film's conduction edge less the substrate's.", "work_of_separation_J_per_m2": "The energy to part the interface into two relaxed slabs, with the film still strained.", "shortest_distance_across_A": "The shortest distance between an atom of the substrate and one of the film.", "interface_dipole_eV": "How far joining raises the film's levels against the substrate's, from where a common vacuum level puts them."}, "search": ["Bi₂SiO₅ ends, before relaxing and in one cell of its face, in O₂, Bi₂ at 1.3 Å, O₂ at 2.4 Å (the cut goes through a plane of O₄, and leaves it partly filled, with O₂)", "AlGa₃N₄ ends, before relaxing and in one cell of its face, in AlGa₃N₄, AlGa₃N₄ at 1.6 Å", "AlGa₃N₄'s indices are on its ordered cell's axes, and its (010) is the (11-20) face of its parent wurtzite"], "other_endings": [], "bonding": "shortest distance across 1.79 Å (Al–O, the film's atom first); contacts within 1.17 times their covalent radii and 0.7 Å of both atoms' shortest: Al–O 1.7 per nm² at 1.79 Å, Ga–O 5.2 per nm² at 1.89–1.90 Å, N–Bi 6.9 per nm² at 2.38–2.40 Å", "structure": {"cell_A": [[0.0, 5.467, 0.0], [-10.62, 0.0, 0.0], [0.0, 0.0, 53.76]], "symbols": "O O Bi Bi O O Si Si O O O O Bi Bi O O O O Bi Bi O O Si Si O O O O Bi Bi O O O O Bi Bi O O Si Si O O O O Bi Bi O O O O Bi Bi O O Si Si O O O O Bi Bi O O O O Bi Bi O O Si Si O O O O Bi Bi O O O O Bi Bi O O Si Si O O O O Bi Bi O O Ga Ga Ga Al N N N N Ga Ga Ga Al N N N N Ga Ga Ga Al N N N N Ga Ga Ga Al N N N N Ga Ga Ga Al N N N N Ga Ga Ga Al N N N N Ga Ga Ga Al N N N N Ga Ga Ga Al N N N N Ga Ga Ga Al N N N N Ga Ga Ga Al N N N N Ga Ga Ga Al N N N N Ga Ga Ga Al N N N N", "substrate_atoms": 96, "positions_from_the_learned_potential_A": [[-3.63, 4.93, 6.51], [-0.98, 0.54, 6.51], [-5.39, 4.47, 7.5], [-2.73, 1.0, 7.5], [-2.16, 4.85, 8.94], [-4.81, 0.62, 8.93], [-5.04, 1.76, 10.05], [-2.39, 3.71, 10.05], [-1.17, 2.57, 9.84], [-3.83, 2.9, 9.84], [-4.97, 1.19, 11.56], [-2.32, 4.29, 11.56], [-2.63, 1.21, 12.57], [-5.29, 4.26, 12.57], [-1.2, 0.05, 13.85], [-3.86, 5.41, 13.85], [-3.86, 2.68, 13.87], [-1.2, 2.79, 13.87], [-5.29, 1.52, 15.15], [-2.63, 3.94, 15.15], [-2.26, 1.78, 16.25], [-4.92, 3.68, 16.25], [-5.03, 4.49, 17.64], [-2.37, 0.98, 17.64], [-1.13, 5.34, 17.64], [-3.79, 0.13, 17.64], [-4.92, 3.68, 19.03], [-2.26, 1.78, 19.03], [-2.63, 3.94, 20.14], [-5.29, 1.52, 20.14], [-1.2, 2.79, 21.42], [-3.86, 2.68, 21.42], [-3.86, 5.41, 21.43], [-1.2, 0.05, 21.43], [-5.29, 4.26, 22.72], [-2.63, 1.21, 22.72], [-2.32, 4.34, 23.74], [-4.98, 1.13, 23.75], [-4.98, 1.76, 25.23], [-2.33, 3.72, 25.23], [-0.9, 2.89, 25.42], [-3.55, 2.6, 25.41], [-5.2, 0.69, 26.42], [-2.57, 4.81, 26.39], [-1.73, 1.12, 27.81], [-4.37, 4.34, 27.85], [-1.11, 4.71, 28.64], [-3.78, 0.74, 28.72], [-8.94, 4.93, 6.51], [-6.29, 0.54, 6.51], [-0.08, 4.47, 7.5], [-8.04, 1.0, 7.5], [-7.47, 4.85, 8.94], [-10.12, 0.62, 8.93], [-10.35, 1.76, 10.05], [-7.7, 3.71, 10.05], [-6.48, 2.57, 9.84], [-9.14, 2.9, 9.84], [-10.28, 1.19, 11.56], [-7.63, 4.29, 11.56], [-7.94, 1.21, 12.57], [-10.6, 4.26, 12.57], [-6.51, 0.05, 13.85], [-9.17, 5.41, 13.85], [-9.17, 2.68, 13.87], [-6.51, 2.79, 13.87], [-10.6, 1.52, 15.15], [-7.94, 3.94, 15.15], [-7.57, 1.78, 16.25], [-10.23, 3.68, 16.25], [-10.34, 4.49, 17.64], [-7.68, 0.98, 17.64], [-6.44, 5.34, 17.64], [-9.1, 0.13, 17.64], [-10.23, 3.68, 19.03], [-7.57, 1.78, 19.03], [-7.94, 3.94, 20.14], [-10.6, 1.52, 20.14], [-6.51, 2.79, 21.42], [-9.17, 2.68, 21.42], [-9.17, 5.41, 21.43], [-6.51, 0.05, 21.43], [-10.6, 4.26, 22.72], [-7.94, 1.21, 22.72], [-7.63, 4.32, 23.73], [-10.29, 1.14, 23.75], [-10.3, 1.76, 25.24], [-7.64, 3.72, 25.22], [-6.21, 2.89, 25.42], [-8.87, 2.59, 25.42], [-10.54, 0.69, 26.42], [-7.88, 4.81, 26.38], [-7.02, 1.13, 27.83], [-9.67, 4.34, 27.85], [-6.42, 4.71, 28.64], [-9.05, 0.74, 28.66], [-1.81, 0.69, 47.02], [-4.47, 4.72, 47.01], [-7.11, 0.71, 47.01], [-9.75, 4.73, 46.98], [-3.63, 0.89, 47.15], [-6.29, 4.53, 47.25], [-8.93, 0.85, 47.2], [-0.9, 4.56, 47.2], [-7.0, 3.6, 45.72], [-9.64, 1.82, 45.71], [-1.67, 3.61, 45.72], [-4.32, 1.82, 45.69], [-8.99, 3.65, 45.66], [-1.0, 1.81, 45.68], [-3.66, 3.58, 45.68], [-6.26, 1.81, 45.69], [-1.69, 0.89, 44.08], [-4.34, 4.54, 44.07], [-6.99, 0.9, 44.07], [-9.64, 4.54, 44.07], [-3.7, 0.93, 44.09], [-6.32, 4.53, 44.11], [-8.98, 0.86, 44.1], [-0.96, 4.54, 44.1], [-7.0, 3.63, 42.53], [-9.65, 1.8, 42.53], [-1.68, 3.64, 42.53], [-4.33, 1.8, 42.53], [-9.0, 3.66, 42.53], [-1.01, 1.81, 42.53], [-3.67, 3.59, 42.53], [-6.27, 1.82, 42.53], [-1.69, 0.9, 40.96], [-4.34, 4.54, 40.96], [-6.99, 0.91, 40.96], [-9.64, 4.54, 40.96], [-3.69, 0.92, 40.96], [-6.32, 4.55, 40.96], [-8.98, 0.85, 40.96], [-0.96, 4.55, 40.96], [-7.0, 3.63, 39.39], [-9.65, 1.8, 39.39], [-1.68, 3.64, 39.39], [-4.33, 1.8, 39.39], [-9.0, 3.66, 39.39], [-1.01, 1.81, 39.39], [-3.67, 3.59, 39.39], [-6.27, 1.82, 39.39], [-1.69, 0.9, 37.82], [-4.34, 4.54, 37.82], [-6.99, 0.91, 37.82], [-9.64, 4.54, 37.82], [-3.69, 0.92, 37.82], [-6.32, 4.55, 37.82], [-8.98, 0.85, 37.82], [-0.96, 4.55, 37.82], [-7.0, 3.63, 36.25], [-9.65, 1.8, 36.25], [-1.68, 3.64, 36.25], [-4.33, 1.8, 36.25], [-9.0, 3.66, 36.25], [-1.01, 1.81, 36.25], [-3.67, 3.59, 36.25], [-6.27, 1.82, 36.25], [-1.7, 0.9, 34.68], [-4.34, 4.54, 34.68], [-6.99, 0.91, 34.68], [-9.64, 4.54, 34.68], [-3.69, 0.92, 34.69], [-6.31, 4.55, 34.69], [-8.97, 0.85, 34.69], [-0.96, 4.56, 34.69], [-7.01, 3.63, 33.13], [-9.65, 1.8, 33.14], [-1.68, 3.64, 33.13], [-4.33, 1.8, 33.13], [-9.01, 3.65, 33.12], [-1.01, 1.81, 33.1], [-3.67, 3.58, 33.11], [-6.27, 1.82, 33.11], [-1.7, 0.9, 31.51], [-4.34, 4.52, 31.52], [-6.99, 0.92, 31.52], [-9.64, 4.52, 31.54], [-3.69, 0.9, 31.59], [-6.31, 4.57, 31.58], [-8.97, 0.83, 31.59], [-0.95, 4.57, 31.58], [-7.04, 3.64, 30.08], [-9.69, 1.79, 30.09], [-1.72, 3.65, 30.07], [-4.36, 1.76, 30.06], [-8.98, 3.58, 30.01], [-1.0, 1.87, 29.94], [-3.66, 3.51, 29.96], [-6.26, 1.88, 29.96]], "relaxed_positions_A": [[-3.63, 4.93, 6.51], [-0.98, 0.54, 6.51], [-5.39, 4.47, 7.5], [-2.73, 1.0, 7.5], [-2.16, 4.85, 8.94], [-4.81, 0.62, 8.93], [-5.04, 1.76, 10.05], [-2.39, 3.71, 10.05], [-1.17, 2.57, 9.84], [-3.83, 2.9, 9.84], [-4.97, 1.19, 11.56], [-2.32, 4.29, 11.56], [-2.63, 1.21, 12.57], [-5.29, 4.26, 12.57], [-1.2, 0.05, 13.85], [-3.86, 5.41, 13.85], [-3.86, 2.68, 13.87], [-1.2, 2.79, 13.87], [-5.29, 1.52, 15.15], [-2.63, 3.94, 15.15], [-2.26, 1.78, 16.25], [-4.92, 3.68, 16.25], [-5.03, 4.49, 17.64], [-2.37, 0.98, 17.64], [-1.13, 5.34, 17.64], [-3.79, 0.13, 17.64], [-4.92, 3.68, 19.03], [-2.26, 1.78, 19.03], [-2.63, 3.94, 20.14], [-5.29, 1.52, 20.14], [-1.2, 2.79, 21.42], [-3.86, 2.68, 21.42], [-3.86, 5.41, 21.43], [-1.2, 0.05, 21.43], [-5.29, 4.26, 22.72], [-2.63, 1.21, 22.72], [-2.32, 4.33, 23.73], [-4.99, 1.14, 23.74], [-4.99, 1.76, 25.23], [-2.33, 3.72, 25.22], [-0.9, 2.89, 25.42], [-3.56, 2.6, 25.4], [-5.2, 0.7, 26.42], [-2.57, 4.81, 26.38], [-1.74, 1.12, 27.8], [-4.38, 4.33, 27.84], [-1.1, 4.72, 28.63], [-3.77, 0.73, 28.72], [-8.94, 4.93, 6.51], [-6.29, 0.54, 6.51], [-0.08, 4.47, 7.5], [-8.04, 1.0, 7.5], [-7.47, 4.85, 8.94], [-10.12, 0.62, 8.93], [-10.35, 1.76, 10.05], [-7.7, 3.71, 10.05], [-6.48, 2.57, 9.84], [-9.14, 2.9, 9.84], [-10.28, 1.19, 11.56], [-7.63, 4.29, 11.56], [-7.94, 1.21, 12.57], [-10.6, 4.26, 12.57], [-6.51, 0.05, 13.85], [-9.17, 5.41, 13.85], [-9.17, 2.68, 13.87], [-6.51, 2.79, 13.87], [-10.6, 1.52, 15.15], [-7.94, 3.94, 15.15], [-7.57, 1.78, 16.25], [-10.23, 3.68, 16.25], [-10.34, 4.49, 17.64], [-7.68, 0.98, 17.64], [-6.44, 5.34, 17.64], [-9.1, 0.13, 17.64], [-10.23, 3.68, 19.03], [-7.57, 1.78, 19.03], [-7.94, 3.94, 20.14], [-10.6, 1.52, 20.14], [-6.51, 2.79, 21.42], [-9.17, 2.68, 21.42], [-9.17, 5.41, 21.43], [-6.51, 0.05, 21.43], [-10.6, 4.26, 22.72], [-7.94, 1.21, 22.72], [-7.64, 4.32, 23.73], [-10.3, 1.14, 23.75], [-10.3, 1.76, 25.23], [-7.65, 3.72, 25.22], [-6.21, 2.89, 25.41], [-8.87, 2.59, 25.41], [-10.53, 0.69, 26.41], [-7.88, 4.81, 26.38], [-7.03, 1.13, 27.82], [-9.68, 4.34, 27.84], [-6.42, 4.71, 28.63], [-9.05, 0.73, 28.66], [-1.81, 0.69, 47.03], [-4.48, 4.72, 47.01], [-7.11, 0.71, 47.02], [-9.76, 4.73, 46.99], [-3.64, 0.89, 47.16], [-6.29, 4.53, 47.26], [-8.93, 0.85, 47.21], [-0.91, 4.56, 47.21], [-7.0, 3.6, 45.73], [-9.65, 1.82, 45.72], [-1.68, 3.61, 45.73], [-4.32, 1.82, 45.7], [-9.0, 3.65, 45.67], [-1.0, 1.81, 45.69], [-3.67, 3.58, 45.68], [-6.26, 1.81, 45.69], [-1.7, 0.89, 44.09], [-4.34, 4.54, 44.08], [-6.99, 0.89, 44.08], [-9.65, 4.54, 44.08], [-3.7, 0.93, 44.1], [-6.33, 4.53, 44.12], [-8.98, 0.86, 44.1], [-0.97, 4.54, 44.11], [-7.01, 3.63, 42.53], [-9.65, 1.8, 42.54], [-1.68, 3.64, 42.53], [-4.33, 1.8, 42.54], [-9.01, 3.66, 42.54], [-1.01, 1.81, 42.53], [-3.67, 3.59, 42.54], [-6.27, 1.82, 42.53], [-1.7, 0.89, 40.96], [-4.34, 4.54, 40.97], [-6.99, 0.9, 40.96], [-9.64, 4.53, 40.96], [-3.7, 0.92, 40.96], [-6.32, 4.55, 40.96], [-8.98, 0.85, 40.97], [-0.96, 4.55, 40.96], [-7.01, 3.63, 39.39], [-9.65, 1.8, 39.39], [-1.68, 3.64, 39.39], [-4.33, 1.8, 39.39], [-9.01, 3.66, 39.39], [-1.01, 1.81, 39.39], [-3.67, 3.59, 39.39], [-6.27, 1.82, 39.39], [-1.7, 0.89, 37.82], [-4.34, 4.54, 37.82], [-6.99, 0.9, 37.82], [-9.64, 4.53, 37.82], [-3.7, 0.92, 37.82], [-6.32, 4.55, 37.82], [-8.98, 0.85, 37.82], [-0.96, 4.55, 37.82], [-7.01, 3.63, 36.25], [-9.65, 1.8, 36.25], [-1.68, 3.64, 36.25], [-4.33, 1.8, 36.25], [-9.01, 3.66, 36.25], [-1.01, 1.81, 36.25], [-3.67, 3.59, 36.25], [-6.27, 1.82, 36.25], [-1.7, 0.9, 34.68], [-4.34, 4.53, 34.68], [-6.99, 0.91, 34.68], [-9.64, 4.54, 34.69], [-3.7, 0.92, 34.7], [-6.32, 4.55, 34.69], [-8.97, 0.85, 34.7], [-0.96, 4.55, 34.69], [-7.01, 3.63, 33.13], [-9.65, 1.8, 33.14], [-1.68, 3.64, 33.13], [-4.33, 1.8, 33.13], [-9.01, 3.65, 33.12], [-1.01, 1.81, 33.1], [-3.67, 3.58, 33.11], [-6.27, 1.82, 33.11], [-1.7, 0.91, 31.51], [-4.34, 4.51, 31.52], [-6.98, 0.92, 31.51], [-9.64, 4.52, 31.54], [-3.69, 0.9, 31.59], [-6.31, 4.57, 31.58], [-8.97, 0.83, 31.59], [-0.96, 4.57, 31.57], [-7.04, 3.64, 30.07], [-9.7, 1.78, 30.08], [-1.73, 3.65, 30.06], [-4.36, 1.76, 30.06], [-8.98, 3.58, 30.01], [-1.0, 1.87, 29.93], [-3.66, 3.51, 29.96], [-6.25, 1.88, 29.95]], "largest_force_eV_per_A": 0.027}, "notes_on_the_results": {"warnings": ["Bi₂SiO₅'s bare levels, and so the dipole, are those of its partly filled plane, and may be far from a real surface's. So may the line-up, where the crystals hardly bond.", "The comparison with measurements had no search of the whole zone, and took every spin–orbit shift from r²SCAN, so it doesn't test how the edges of Bi₂SiO₅ are found here."], "why_null": "Values of bare_ionisation_energy_eV, bare_electron_affinity_eV, work_of_separation_J_per_m2 and interface_dipole_eV that aren't known to be sound are left out."}, "run_times": ["structure search with the learned potential PET-MAD and D3 (192 atoms): 593 s on 16 vCPUs (AMD EPYC).", "r²SCAN+rVV10 potentials and edges of a bulk crystal in our DFT code, 2 runs (8 to 16 atoms): 6 to 8 s each on 16 vCPUs (AMD EPYC, Intel Xeon).", "HSE06 band edges of a bulk crystal in our DFT code, 2 runs (8 to 16 atoms): 14 to 21 s each on 16 vCPUs (AMD EPYC, Intel Xeon).", "r²SCAN+rVV10 relaxation of a slab in our DFT code, 3 runs (96 to 192 atoms): 98 to 374 s each on 16 vCPUs (AMD EPYC).", "r²SCAN+rVV10 single point of a slab in our DFT code, 3 runs (96 to 192 atoms): 36 to 189 s each on 16 vCPUs (AMD EPYC).", "HSE06 band edges of Bi₂SiO₅, at listed points and over the zone, in our DFT code (16 atoms): 19 s on 16 vCPUs (AMD EPYC).", "HSE06 band edges of Bi₂SiO₅ over the zone, without and with spin–orbit coupling, each started from r²SCAN, in our DFT code (16 atoms): 125 s on 16 vCPUs (Intel Xeon).", "HSE06 band edges of AlGa₃N₄, at listed points and over the zone, in our DFT code (8 atoms): 19 s on 16 vCPUs (AMD EPYC)."]}